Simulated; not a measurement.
{"formula": "Ba6Sc2W3O18", "space_group": "R-3m", "property": "Bader charges", "method": {"name": "r²SCAN, with Bader's analysis of the density", "program": "our DFT code", "known_error": "In our tests on over 100 crystals, our DFT code's and VASP's mean charges of an element differed by 0.01 e in the median, and by about 0.3 e at most, in perchlorates, where our DFT code's match a calculation with all the electrons."}, "notes": ["Sites are numbered by element in the order of the structure's list, and are given only where an element's atoms differ by 0.05 e or more.", "A Bader charge is not an oxidation state: in a salt it's usually smaller, and in an alloy it also counts how the atoms share the space.", "Our own script averages the atoms' charges, and gives any maximum of the density on a bond between two like atoms of a non-metal or metalloid to those atoms.", "The values leave out spin–orbit coupling.", "The remaining notes are on the crystal's structure and ground state.", "In a wide-gap oxide of Ti, V, Nb, Ta, Mo or W, the gap in r²SCAN is typically 0 to 15% below the measured edge of absorption, by our tests."], "structure": {"cell": {"a": 5.783, "c": 42.247}, "sites": [["Ba", "6c", 0, 0, 0.0858], ["Ba", "6c", 0, 0, 0.1883], ["Ba", "6c", 0, 0, 0.3627], ["Sc", "6c", 0, 0, 0.2752], ["W", "3a", 0, 0, 0], ["W", "6c", 0, 0, 0.4477], ["O", "18h", 0.1581, 0.8419, 0.9738], ["O", "18h", 0.1593, 0.8407, 0.4169], ["O", "18h", 0.1588, 0.8412, 0.5309]], "relaxed_in": "r²SCAN", "starting_structure": "a guess, made by putting other elements into another crystal's structure, and relaxing or resizing it with learned potentials"}, "values": {"mean_charges_e": {"Ba": 1.61, "Sc": 2.09, "W": 3.09, "O": -1.28}, "charges_of_unlike_sites_e": {"O1": -1.3, "O2": -1.36, "O3": -1.19}, "mean_basin_volumes_Å3": {"Ba": 21.6, "Sc": 8.4, "W": 8.6, "O": 13.1}}, "ground_state": {"method": "r²SCAN", "program": "our DFT code", "energy_above_hull_meV_per_atom": 0, "magnetic_order": "none"}, "run_times": {"this_property": ["Our DFT code, r²SCAN single point with Bader charges (29 atoms, 100 k-points): 35 s on 4 vCPUs (AMD EPYC)."]}}